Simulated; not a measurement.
{"formula": "FrYS4", "space_group": "P4/nbm", "property": "relaxed structure and formation energy", "method": {"name": "r²SCAN+rVV10", "program": "dft", "known_error": "On compounds with a large volume per atom in our tests, it missed measured formation enthalpies by 0.06 eV per atom and volumes by 1.7% on average."}, "notes": ["A learned potential took the relaxation's first steps, and DFT finished it. No distortion of lower symmetry was looked for, except any that an order of spins or orbitals brings, so the crystal may be unstable against one.", "The values with spin–orbit coupling rest on a further run, with no atom moved. All the others leave it out.", "The hull is built from a list of measured and predicted phases of these elements, in the same method. Most of those were relaxed by a learned potential and then loosely by DFT, which in a few left the potential's cell as it was.", "Our list of phases has no other structure of this formula, so none was compared.", "Nearly all the compounds of Fr from which the hull is built are copies of like elements' compounds, so a missing competing phase is likelier than usual.", "Francium has no stable isotope, so this crystal is radioactive.", "The gap in r²SCAN+rVV10 is typically 20 to 30% too narrow, by our tests."], "structure": {"origin_choice": 2, "cell": {"a": 5.953, "c": 8.735}, "sites": [["Fr", "2a", 0.25, 0.25, 0], ["Y", "2b", 0.25, 0.25, 0.5], ["S", "8m", 0.125, 0.875, 0.3158]], "relaxed_in": "r²SCAN+rVV10", "before_relaxation": {"source": "a guess, made by putting other elements into another crystal's structure, with its cell estimated from like compounds, by learned potentials and a fit to DFT's volumes", "space_group": "P4/nbm", "origin_choice": 2, "cell": {"a": 6.05, "c": 8.77}, "sites": [["Fr", "2a", 0.25, 0.25, 0], ["Y", "2b", 0.25, 0.25, 0.5], ["S", "8m", 0.1257, 0.8743, 0.3146]]}}, "values": {"formation_energy_eV_per_atom": -1.442, "energy_above_hull_meV_per_atom": 0, "band_gap_eV": 1.36, "gap_is_direct": false, "least_direct_gap_eV": 1.39, "density_g_per_cm3": 4.72, "volume_Å3_per_atom": 25.79, "magnetic_order": "none", "formation_energy_with_spin_orbit_eV_per_atom": -1.444, "band_gap_with_spin_orbit_eV": 1.36, "least_direct_gap_with_spin_orbit_eV": 1.4, "dimensions_of_bonding": 3, "is_polar": false, "nearest_neighbours_Å": {"S–S": 2.1, "Y–S": 2.85, "Fr–S": 3.63}, "neighbours": {"Fr": "8 S at 3.63 Å", "Y": "8 S at 2.85 Å [YS₈ square antiprism]", "S": "1 S at 2.10 Å, 2 Y at 2.85 Å and 2 Fr at 3.63 Å"}, "lowest_mixture_of_other_formulas": [{"formula": "FrS3", "space_group": "P-1", "share_of_atoms": 0.444, "formation_energy_eV_per_atom": -0.653, "structure_is_by_analogy": true}, {"formula": "YS2", "space_group": "P2_1/c", "share_of_atoms": 0.333, "formation_energy_eV_per_atom": -2.037, "structure_is_by_analogy": true}, {"formula": "FrYS2", "space_group": "P6_3/mmc", "share_of_atoms": 0.222, "formation_energy_eV_per_atom": -2.13, "structure_is_by_analogy": true}], "energy_above_that_mixture_meV_per_atom": 0}, "notes_on_the_results": {"notes": ["Through its 8 S, Y shares edges with 4 Y. That count leaves out Fr.", "The formation energy is relative to bcc Fr (a calculated form, as the solid has never been made), hcp Y (ferromagnetic in r²SCAN+rVV10, unlike the real metal; the moments lower that metal by about 40 meV per Y atom) and orthorhombic S₈.", "The relaxed crystal is itself among the listed phases, one built by analogy with a form of CsYS₄.", "No moments survive from a start with parallel spins.", "The band gap is indirect, from Γ to a point near k = (0.29, 0.29, 0). The least direct gap lies at Γ. Here k is in the reciprocal axes of the conventional cell."]}, "run_times": {"relaxation_and_ground_state": ["The learned potential PET-MAD, first guess at the structure, which DFT may not use (12 atoms): 11 s on 4 vCPUs (Intel Xeon).", "r²SCAN+rVV10 single point, 3 runs (12 atoms): from 19 s (150 k-points) to 32 s (36 k-points, spin-polarised) on 4 vCPUs (Intel Xeon), summing to 73 s.", "r²SCAN+rVV10 relaxation (12 atoms, 36 k-points, 7 steps): 94 s on 4 vCPUs (Intel Xeon).", "r²SCAN+rVV10 single point with band energies (12 atoms, 36 k-points, bands at 64 k-points): 7 s on 16 vCPUs (Intel Xeon).", "r²SCAN+rVV10 single point with band energies (12 atoms, 36 k-points, bands at 17 k-points): 23 s on 4 vCPUs (Intel Xeon).", "r²SCAN+rVV10+SOC single point with band energies (12 atoms, 36 k-points, bands at 12 k-points): 58 s on 16 vCPUs (Intel Xeon).", "Together these used 31 vCPU-minutes."]}}